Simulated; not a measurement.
{"material": "amorphous Si₆₄Al₂₈Ti₈ oxynitride with 12% N", "family": "silicate, aluminate and oxynitride glasses", "design": {"Al": 28, "Mg": 0, "Sr": 0, "La": 0, "Y": 0, "Sc": 0, "Ta": 0, "Ti": 8, "nitrogen": 12}, "nominal_atomic_percent": {"Si": 23.23, "Al": 10.16, "Ti": 2.9, "O": 56.05, "N": 7.64}, "method": "One small cell of this glass, which a learned potential quenched from the melt. r²SCAN in the DFT code relaxed the atoms without spin, in a cell whose volume the potential had set, and HSE06 was run on the result. A gap lies between a cell's highest filled and lowest empty levels at Γ, so tail and defect states count. The formation energy is from the elements' crystals and O₂ and N₂ molecules, with no correction. The quench is many orders of magnitude faster than any real melt's, and the glass has no hydrogen or pores, so a deposited film may be denser or lighter. This composition may crystallise, unmix or lose nitrogen when it is really melted.", "check_against_measurements": "None of these values has been checked against measurements.", "atoms_in_the_cell": {"Al": 8, "N": 6, "O": 45, "Si": 18, "Ti": 3}, "shows_crystalline_order": false, "formation_energy_ev_per_atom": -2.719, "r2scan_gap_ev": 2.765, "hse06_gap_ev": 3.977, "relaxation": {"converged": true, "steps": 8, "energy_change_ev": -0.103, "largest_force_left_ev_per_angstrom": 0.009}, "structure_from_the_learned_potential": {"cubic_cell_side_angstrom": 10.25, "positions_angstrom": {"Al": [[7.002, 9.365, 0.283], [5.189, 4.205, 9.856], [4.833, 1.926, 3.82], [7.886, 1.726, 3.749], [3.841, 9.53, 5.176], [6.673, 7.856, 5.658], [9.245, 9.441, 6.721], [2.73, 3.454, 9.937]], "N": [[3.179, 0.167, 8.825], [0.351, 9.423, 8.009], [3.314, 8.787, 3.586], [6.008, 0.661, 10.072], [9.722, 3.531, 7.364], [0.611, 9.577, 2.626]], "O": [[7.896, 0.349, 6.7], [3.83, 4.484, 0.774], [2.911, 5.252, 3.173], [0.835, 0.169, 0.144], [1.36, 7.046, 2.225], [0.648, 5.988, 4.488], [5.324, 5.975, 2.241], [8.538, 2.985, 4.767], [1.073, 1.762, 8.332], [10.003, 1.754, 1.997], [4.252, 2.7, 9.227], [8.459, 4.888, 9.415], [5.701, 9.454, 5.556], [0.551, 4.421, 2.315], [7.344, 3.513, 7.301], [8.269, 7.987, 6.396], [6.392, 3.458, 0.479], [10.185, 8.709, 5.218], [8.509, 5.404, 5.713], [2.913, 8.928, 1.128], [4.793, 3.531, 3.233], [10.064, 7.266, 9.758], [6.748, 7.351, 4.005], [8.754, 0.252, 4.02], [1.868, 2.518, 3.492], [7.866, 6.586, 1.633], [1.937, 4.144, 8.569], [0.371, 6.769, 7.256], [4.817, 8.324, 8.861], [6.09, 8.471, 1.652], [8.592, 9.853, 0.865], [3.555, 1.164, 4.971], [1.889, 2.95, 6.127], [6.3, 1.543, 4.818], [5.544, 5.716, 9.169], [7.181, 7.797, 9.423], [5.934, 6.982, 6.941], [8.28, 2.245, 9.638], [3.293, 8.815, 6.621], [7.336, 1.776, 2.098], [1.873, 2.628, 0.864], [2.281, 7.775, 8.82], [4.679, 0.806, 2.521], [5.377, 1.068, 7.4], [0.928, 0.704, 5.075]], "Si": [[1.371, 0.3, 8.887], [8.53, 3.826, 6.124], [1.343, 5.66, 3.068], [6.392, 0.603, 6.216], [2.022, 1.863, 4.948], [0.975, 2.838, 2.155], [5.863, 7.132, 8.52], [1.112, 3.179, 7.564], [6.529, 7.038, 2.463], [3.393, 8.809, 8.223], [7.021, 1.988, 0.514], [4.233, 4.767, 2.395], [10.033, 0.195, 1.347], [1.984, 8.537, 2.45], [10.243, 9.945, 4.158], [4.717, 1.08, 8.929], [8.45, 3.468, 8.562], [0.7, 7.806, 8.476]], "Ti": [[4.381, 9.381, 2.104], [9.744, 6.762, 5.702], [8.49, 6.516, 10.158]]}}, "structure_relaxed_by_dft": {"cubic_cell_side_angstrom": 10.25, "positions_angstrom": {"Al": [[6.995, 9.367, 0.289], [5.192, 4.209, 9.834], [4.817, 1.905, 3.806], [7.89, 1.752, 3.756], [3.823, 9.503, 5.19], [6.689, 7.835, 5.646], [9.241, 9.458, 6.716], [2.71, 3.458, 9.927]], "N": [[3.184, 0.133, 8.842], [0.369, 9.432, 7.999], [3.276, 8.759, 3.597], [6.023, 0.678, 10.069], [9.739, 3.509, 7.379], [0.599, 9.575, 2.634]], "O": [[7.884, 0.357, 6.704], [3.828, 4.493, 0.74], [2.905, 5.246, 3.147], [0.832, 0.19, 0.148], [1.35, 7.036, 2.2], [0.668, 6.014, 4.482], [5.331, 5.955, 2.258], [8.551, 2.99, 4.791], [1.174, 1.804, 8.375], [9.993, 1.761, 1.995], [4.241, 2.696, 9.213], [8.476, 4.914, 9.378], [5.699, 9.439, 5.542], [0.53, 4.423, 2.328], [7.359, 3.535, 7.325], [8.279, 7.993, 6.389], [6.384, 3.467, 0.469], [10.2, 8.722, 5.223], [8.539, 5.415, 5.753], [2.886, 8.945, 1.149], [4.777, 3.495, 3.18], [10.042, 7.311, 9.759], [6.772, 7.342, 3.984], [8.746, 0.266, 4.016], [1.855, 2.523, 3.491], [7.876, 6.574, 1.609], [1.951, 4.194, 8.559], [0.367, 6.764, 7.263], [4.815, 8.297, 8.873], [6.079, 8.443, 1.633], [8.588, 9.858, 0.87], [3.531, 1.152, 4.958], [1.887, 2.965, 6.123], [6.293, 1.56, 4.823], [5.589, 5.715, 9.176], [7.201, 7.806, 9.388], [5.935, 6.974, 6.927], [8.298, 2.262, 9.661], [3.294, 8.791, 6.642], [7.32, 1.792, 2.107], [1.876, 2.647, 0.881], [2.273, 7.756, 8.846], [4.677, 0.736, 2.551], [5.366, 1.039, 7.398], [0.896, 0.722, 5.09]], "Si": [[1.382, 0.315, 8.89], [8.541, 3.836, 6.146], [1.338, 5.659, 3.061], [6.381, 0.593, 6.206], [2.008, 1.871, 4.948], [0.963, 2.844, 2.159], [5.868, 7.124, 8.501], [1.139, 3.205, 7.569], [6.542, 7.02, 2.441], [3.395, 8.779, 8.243], [7.026, 2.005, 0.526], [4.227, 4.759, 2.368], [10.03, 0.2, 1.353], [1.956, 8.526, 2.449], [10.231, 9.95, 4.164], [4.705, 1.076, 8.931], [8.47, 3.464, 8.569], [0.7, 7.812, 8.471]], "Ti": [[4.351, 9.327, 2.128], [9.754, 6.769, 5.703], [8.487, 6.517, 10.134]]}}, "run_times": ["a learned potential's quench at 7 K/ps in LAMMPS, 4 melts to a run, 4 runs (397 to 402 atoms): 3,703 to 4,072 s each on 4 vCPUs (AMD EPYC).", "a learned potential's quench of 6 small cells in LAMMPS (80 atoms): 193 s on 4 vCPUs (AMD EPYC).", "r²SCAN relaxation, 6 runs (77 to 80 atoms): 20 to 100 s each on 16 vCPUs (AMD EPYC, Intel Xeon).", "r²SCAN single point, 6 runs (77 to 80 atoms): 5 to 13 s each on 16 vCPUs (AMD EPYC, Intel Xeon).", "HSE06 single point, 6 runs (77 to 80 atoms): 12 to 29 s each on 16 vCPUs (AMD EPYC, Intel Xeon)."]}